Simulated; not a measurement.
{"series": "Local modes of C_O–Mg_Zr in monoclinic ZrO₂, by charge", "what_changes": "the charge", "about": "These values are gathered from the members' own records, and the series may have further members that aren't given here. A pair of members is compared in the methods that have both. The methods disagree on it if two put it in opposite orders, each by more than any stated margin, and it's otherwise too close to tell if one is within that margin. Signs are counted likewise. A percentage is null where the mean size is within the margin. Agreement between methods doesn't show that they're right.", "quantities": [{"quantity": "the harmonic wavenumber of the highest local vibrational mode of the defect's light atoms and their neighbours, in cm⁻¹", "methods_and_checks": ["Plane-wave PAW DFT in VASP, by finite displacements, in cells of 64 to 224 sites. Each method relaxes the defect itself, on one fixed lattice. A mode counts as local only outside the host's phonon bands, so a defect with none may still vibrate faster than one whose mode lies in a gap between them. Another method's value is for the mode that is highest in r²SCAN, though it may not be that method's own highest. It's r²SCAN's value times their ratio, which may be from a smaller cell or fewer k-points. A small v is a vacancy. For modes of heavier atoms, r²SCAN passed a check against 45 measured lines in semiconductors, with none in an oxide. It found no mode for one. Its harmonic values of the rest were 2.0% off on average and 9% at worst, and its changes between defects in one host were 8% off, with the right sign in 269 of the 270 that were over 3%. HSE06 was about 2% off, and PBEsol and RPBE 3 to 4% too low."], "members": [{"member": "-2", "note": "In r²SCAN it lies 1% above the host's phonon bands, but so near them that the longest longitudinal optical waves, which the cell lacks, may reach it. The light atom with the largest share is C (67%), which is nearest to O at 1.53 Å and Zr at 2.16 Å.", "r²SCAN": 818.0, "HSE06": 848.0, "PBEsol": 840.0, "RPBE": 807.0}, {"member": "0", "note": "In r²SCAN it lies 53% above the host's phonon bands. The light atom with the largest share is C (60%), which is nearest to O at 1.32 Å and Zr at 2.37 Å.", "r²SCAN": 1235.0, "HSE06": 1298.0, "PBEsol": 1255.0, "RPBE": 1237.0}, {"member": "+2", "note": "In r²SCAN it lies 60% above the host's phonon bands. The light atom with the largest share is C (59%), which is nearest to O at 1.30 Å and O at 1.34 Å.", "r²SCAN": 1293.0, "HSE06": 1346.0, "PBEsol": 1254.0, "RPBE": 1263.0}, {"member": "+4", "note": "In r²SCAN it lies 100% above the host's phonon bands. The light atom with the largest share is C (72%), which is nearest to O at 1.26 Å and O at 1.27 Å.", "r²SCAN": 1613.0, "HSE06": 1665.0, "PBEsol": 1591.0, "RPBE": 1574.0}], "agreement": {"margin": 10.0, "all methods": {"on_each_member's_sign": {"agree": 4, "disagree": 0}, "on_each_pair's_order": {"agree": 5, "disagree": 0, "too_close_to_tell": 1}}, "HSE06 against r²SCAN": {"on_each_member's_sign": {"agree": 4, "disagree": 0}, "on_each_pair's_order": {"agree": 6, "disagree": 0}, "mean_difference": 49.5, "mean_absolute_difference_as_percent_of_the_mean_size": 4.0, "mean_absolute_difference_in_changes_between_members_as_percent_of_their_mean_size": 4.1}, "PBEsol against r²SCAN": {"on_each_member's_sign": {"agree": 4, "disagree": 0}, "on_each_pair's_order": {"agree": 5, "disagree": 0, "too_close_to_tell": 1}, "mean_difference": -4.75, "mean_absolute_difference_as_percent_of_the_mean_size": 2.1, "mean_absolute_difference_in_changes_between_members_as_percent_of_their_mean_size": 9.2}, "RPBE against r²SCAN": {"on_each_member's_sign": {"agree": 4, "disagree": 0}, "on_each_pair's_order": {"agree": 6, "disagree": 0}, "mean_difference": -19.5, "mean_absolute_difference_as_percent_of_the_mean_size": 1.7, "mean_absolute_difference_in_changes_between_members_as_percent_of_their_mean_size": 5.8}}}]}